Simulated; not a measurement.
{"series": "On bare α-Al₂O₃(0001), one Al atom takes 3 Cl and then one THF after another", "what_changes": "their number", "about": "These values are gathered from the members' own records, and the series may have further members that aren't given here. A pair of members is compared in the methods that have both. The methods disagree on it if two put it in opposite orders, each by more than any stated margin, and it's otherwise too close to tell if one is within that margin. Signs are counted likewise. A percentage is null where the mean size is within the margin. Agreement between methods doesn't show that they're right.", "quantities": [{"quantity": "the energy to take up the last ligand, in eV", "methods_and_checks": ["A model of a step in thermal atomic layer etching. Materials and reagents are varied systematically, so this pair needn't be a known or workable etch. Each value is the energy of its equation's right side less the left, so a large positive one is a very unfavourable step. What isn't in square brackets is a gas. Each gas is the one written molecule, though some would condense or form dimers, as those of Al and Ga do strongly. Plane-wave PAW DFT, with no zero-point terms. Learned potentials proposed the structures, r²SCAN+rVV10 converged them, and any other method is a single point on those. RPBE has no dispersion term, so can put a state that dispersion binds, as it does a large adsorbed molecule, far too high. This sort of step hasn't been checked against measurements on surfaces. With two or more ligands on the atom, one search alone can miss a far lower form. "], "members": [{"member": "1", "note": "[Al with 3 Cl, 3 H] + THF → [Al with 3 Cl and 1 THF, 3 H]. With 3 Cl, the Al atom has moved 5.6 Å from its site. With 3 Cl and 1 THF, the Al atom has moved 4.7 Å from its site, and is already partly removed. In r²SCAN+rVV10 the last THF's uptake costs energy. Only forms that hold it on this Al atom were counted, so that state may be a forced one, whose energy includes the cost of opening the site, or a lower form was missed. The bonds that tie the atom to the surface fall from 3 to 1. THF is tetrahydrofuran. By a learned potential, the surface with 3 Cl and 1 THF on its Al atom and 3 H on its O atoms is metastable by about 3.2 eV.", "r²SCAN+rVV10": 1.35, "HSE06-D3(BJ)": 1.32, "rev-vdW-DF2": 1.38, "RPBE": 2.23, "ωB97M-V": 1.27}, {"member": "2", "note": "[Al with 3 Cl and 1 THF, 3 H] + THF → [Al with 3 Cl and 2 THF, 3 H]. With 3 Cl and 1 THF, the Al atom has moved 4.7 Å from its site, and is already partly removed. In r²SCAN+rVV10 the first THF's uptake costs 1.35 eV. So the state with one may be a forced one, or have a lower form, which makes the second's uptake look stronger. With 3 Cl and 2 THF, the Al atom has moved 4.9 Å from its site, and is already partly removed. THF is tetrahydrofuran. By a learned potential, the surface with 3 Cl and 2 THF on its Al atom and 3 H on its O atoms is metastable by about 3.8 eV. Its own record lists a doubt.", "r²SCAN+rVV10": -0.94, "HSE06-D3(BJ)": -0.89, "rev-vdW-DF2": -0.83, "RPBE": 0.33, "ωB97M-V": -1.04}], "agreement": {"margin": 0.03, "all methods but RPBE": {"on_each_member's_sign": {"agree": 2, "disagree": 0}, "on_each_pair's_order": {"agree": 1, "disagree": 0}}, "all methods": {"on_each_member's_sign": {"agree": 1, "disagree": 1}, "on_each_pair's_order": {"agree": 1, "disagree": 0}}, "HSE06-D3(BJ) against r²SCAN+rVV10": {"on_each_member's_sign": {"agree": 2, "disagree": 0}, "on_each_pair's_order": {"agree": 1, "disagree": 0}, "mean_difference": 0.01, "mean_absolute_difference_as_percent_of_the_mean_size": 3.5, "mean_absolute_difference_in_changes_between_members_as_percent_of_their_mean_size": 3.5}, "rev-vdW-DF2 against r²SCAN+rVV10": {"on_each_member's_sign": {"agree": 2, "disagree": 0}, "on_each_pair's_order": {"agree": 1, "disagree": 0}, "mean_difference": 0.07, "mean_absolute_difference_as_percent_of_the_mean_size": 6.1, "mean_absolute_difference_in_changes_between_members_as_percent_of_their_mean_size": 3.5}, "ωB97M-V against r²SCAN+rVV10": {"on_each_member's_sign": {"agree": 2, "disagree": 0}, "on_each_pair's_order": {"agree": 1, "disagree": 0}, "mean_difference": -0.09, "mean_absolute_difference_as_percent_of_the_mean_size": 7.9, "mean_absolute_difference_in_changes_between_members_as_percent_of_their_mean_size": 0.9}, "RPBE against r²SCAN+rVV10": {"on_each_member's_sign": {"agree": 1, "disagree": 1}, "on_each_pair's_order": {"agree": 1, "disagree": 0}, "mean_difference": 1.07, "mean_absolute_difference_as_percent_of_the_mean_size": 93.9, "mean_absolute_difference_in_changes_between_members_as_percent_of_their_mean_size": 17.0}}}, {"quantity": "the energy for the atom to leave with its ligands, in eV", "methods_and_checks": ["A model of a step in thermal atomic layer etching. Materials and reagents are varied systematically, so this pair needn't be a known or workable etch. Each value is the energy of its equation's right side less the left, so a large positive one is a very unfavourable step. What isn't in square brackets is a gas. Each gas is the one written molecule, though some would condense or form dimers, as those of Al and Ga do strongly. Plane-wave PAW DFT, with no zero-point terms. Learned potentials proposed the structures, r²SCAN+rVV10 converged them, and any other method is a single point on those. RPBE has no dispersion term, so can put a state that dispersion binds, as it does a large adsorbed molecule, far too high. This sort of step hasn't been checked against measurements on surfaces. With two or more ligands on the atom, one search alone can miss a far lower form. "], "members": [{"member": "1", "note": "[Al with 3 Cl and 1 THF, 3 H] → [vacancy, 3 H] + AlCl₃(THF). With 3 Cl and 1 THF, the Al atom has moved 4.7 Å from its site, and is already partly removed. In r²SCAN+rVV10 the last THF's uptake costs energy. Only forms that hold it on this Al atom were counted, so that state may be a forced one, whose energy includes the cost of opening the site, or a lower form was missed. The bonds that tie the atom to the surface fall from 3 to 1. By a learned potential, the surface with 3 Cl and 1 THF on its Al atom and 3 H on its O atoms is metastable by about 3.2 eV.", "r²SCAN+rVV10": 2.63, "HSE06-D3(BJ)": 2.92, "rev-vdW-DF2": 2.38, "RPBE": 0.8, "ωB97M-V": 2.69}, {"member": "2", "note": "[Al with 3 Cl and 2 THF, 3 H] → [vacancy, 3 H] + AlCl₃(THF)₂. With 3 Cl and 2 THF, the Al atom has moved 4.9 Å from its site, and is already partly removed. By a learned potential, the surface with 3 Cl and 2 THF on its Al atom and 3 H on its O atoms is metastable by about 3.8 eV. Its own record lists a doubt.", "r²SCAN+rVV10": 2.84, "HSE06-D3(BJ)": 3.18, "rev-vdW-DF2": 2.6, "RPBE": 0.44, "ωB97M-V": 2.97}], "agreement": {"margin": 0.03, "all methods but RPBE": {"on_each_member's_sign": {"agree": 2, "disagree": 0}, "on_each_pair's_order": {"agree": 1, "disagree": 0}}, "all methods": {"on_each_member's_sign": {"agree": 2, "disagree": 0}, "on_each_pair's_order": {"agree": 0, "disagree": 1}}, "HSE06-D3(BJ) against r²SCAN+rVV10": {"on_each_member's_sign": {"agree": 2, "disagree": 0}, "on_each_pair's_order": {"agree": 1, "disagree": 0}, "mean_difference": 0.315, "mean_absolute_difference_as_percent_of_the_mean_size": 11.5, "mean_absolute_difference_in_changes_between_members_as_percent_of_their_mean_size": 23.8}, "rev-vdW-DF2 against r²SCAN+rVV10": {"on_each_member's_sign": {"agree": 2, "disagree": 0}, "on_each_pair's_order": {"agree": 1, "disagree": 0}, "mean_difference": -0.245, "mean_absolute_difference_as_percent_of_the_mean_size": 9.0, "mean_absolute_difference_in_changes_between_members_as_percent_of_their_mean_size": 4.8}, "ωB97M-V against r²SCAN+rVV10": {"on_each_member's_sign": {"agree": 2, "disagree": 0}, "on_each_pair's_order": {"agree": 1, "disagree": 0}, "mean_difference": 0.095, "mean_absolute_difference_as_percent_of_the_mean_size": 3.5, "mean_absolute_difference_in_changes_between_members_as_percent_of_their_mean_size": 33.3}, "RPBE against r²SCAN+rVV10": {"on_each_member's_sign": {"agree": 2, "disagree": 0}, "on_each_pair's_order": {"agree": 0, "disagree": 1}, "mean_difference": -2.11, "mean_absolute_difference_as_percent_of_the_mean_size": 77.3, "mean_absolute_difference_in_changes_between_members_as_percent_of_their_mean_size": 271.4}}}, {"quantity": "the energy of the whole removal from this site, in eV", "methods_and_checks": ["A model of a step in thermal atomic layer etching. Materials and reagents are varied systematically, so this pair needn't be a known or workable etch. Each value is the energy of its equation's right side less the left, so a large positive one is a very unfavourable step. What isn't in square brackets is a gas. Each gas is the one written molecule, though some would condense or form dimers, as those of Al and Ga do strongly. Plane-wave PAW DFT, with no zero-point terms. Learned potentials proposed the structures, r²SCAN+rVV10 converged them, and any other method is a single point on those. RPBE has no dispersion term, so can put a state that dispersion binds, as it does a large adsorbed molecule, far too high. This sort of step hasn't been checked against measurements on surfaces. With two or more ligands on the atom, one search alone can miss a far lower form. "], "members": [{"member": "1", "note": "[surface] + 3 HCl + THF → [vacancy, 3 H] + AlCl₃(THF).", "r²SCAN+rVV10": -3.05, "HSE06-D3(BJ)": -2.79, "rev-vdW-DF2": -2.7, "RPBE": -2.3, "ωB97M-V": -2.9}, {"member": "2", "note": "[surface] + 3 HCl + 2 THF → [vacancy, 3 H] + AlCl₃(THF)₂. Its own record lists a doubt.", "r²SCAN+rVV10": -3.78, "HSE06-D3(BJ)": -3.42, "rev-vdW-DF2": -3.31, "RPBE": -2.33, "ωB97M-V": -3.66}], "agreement": {"margin": 0.03, "all methods but RPBE": {"on_each_member's_sign": {"agree": 2, "disagree": 0}, "on_each_pair's_order": {"agree": 1, "disagree": 0}}, "all methods": {"on_each_member's_sign": {"agree": 2, "disagree": 0}, "on_each_pair's_order": {"agree": 0, "disagree": 0, "too_close_to_tell": 1}}, "HSE06-D3(BJ) against r²SCAN+rVV10": {"on_each_member's_sign": {"agree": 2, "disagree": 0}, "on_each_pair's_order": {"agree": 1, "disagree": 0}, "mean_difference": 0.31, "mean_absolute_difference_as_percent_of_the_mean_size": 9.1, "mean_absolute_difference_in_changes_between_members_as_percent_of_their_mean_size": 13.7}, "rev-vdW-DF2 against r²SCAN+rVV10": {"on_each_member's_sign": {"agree": 2, "disagree": 0}, "on_each_pair's_order": {"agree": 1, "disagree": 0}, "mean_difference": 0.41, "mean_absolute_difference_as_percent_of_the_mean_size": 12.0, "mean_absolute_difference_in_changes_between_members_as_percent_of_their_mean_size": 16.4}, "ωB97M-V against r²SCAN+rVV10": {"on_each_member's_sign": {"agree": 2, "disagree": 0}, "on_each_pair's_order": {"agree": 1, "disagree": 0}, "mean_difference": 0.135, "mean_absolute_difference_as_percent_of_the_mean_size": 4.0, "mean_absolute_difference_in_changes_between_members_as_percent_of_their_mean_size": 4.1}, "RPBE against r²SCAN+rVV10": {"on_each_member's_sign": {"agree": 2, "disagree": 0}, "on_each_pair's_order": {"agree": 0, "disagree": 0, "too_close_to_tell": 1}, "mean_difference": 1.1, "mean_absolute_difference_as_percent_of_the_mean_size": 32.2, "mean_absolute_difference_in_changes_between_members_as_percent_of_their_mean_size": 95.9}}}, {"quantity": "the energy of the whole removal from the bulk crystal, in eV", "methods_and_checks": ["A model of a step in thermal atomic layer etching. Materials and reagents are varied systematically, so this pair needn't be a known or workable etch. Each value is the energy of its equation's right side less the left, so a large positive one is a very unfavourable step. What isn't in square brackets is a gas. Each gas is the one written molecule, though some would condense or form dimers, as those of Al and Ga do strongly. Plane-wave PAW DFT, with no zero-point terms. Learned potentials proposed the structures, r²SCAN+rVV10 converged them, and any other method is a single point on those. RPBE has no dispersion term, so can put a state that dispersion binds, as it does a large adsorbed molecule, far too high. This sort of step hasn't been checked against measurements on surfaces. With two or more ligands on the atom, one search alone can miss a far lower form. "], "members": [{"member": "1", "note": "[Al's share of the crystal] + 3 HCl + THF → AlCl₃(THF) + 1.5 H₂O.", "r²SCAN+rVV10": -0.13, "HSE06-D3(BJ)": -0.03, "rev-vdW-DF2": -0.13, "RPBE": -0.6, "ωB97M-V": -0.06}, {"member": "2", "note": "[Al's share of the crystal] + 3 HCl + 2 THF → AlCl₃(THF)₂ + 1.5 H₂O. Its own record lists a doubt.", "r²SCAN+rVV10": -0.86, "HSE06-D3(BJ)": -0.66, "rev-vdW-DF2": -0.74, "RPBE": -0.63, "ωB97M-V": -0.82}], "agreement": {"margin": 0.03, "all methods but RPBE": {"on_each_member's_sign": {"agree": 1, "disagree": 0, "too_close_to_tell": 1}, "on_each_pair's_order": {"agree": 1, "disagree": 0}}, "all methods": {"on_each_member's_sign": {"agree": 1, "disagree": 0, "too_close_to_tell": 1}, "on_each_pair's_order": {"agree": 0, "disagree": 0, "too_close_to_tell": 1}}, "HSE06-D3(BJ) against r²SCAN+rVV10": {"on_each_member's_sign": {"agree": 1, "disagree": 0, "too_close_to_tell": 1}, "on_each_pair's_order": {"agree": 1, "disagree": 0}, "mean_difference": 0.15, "mean_absolute_difference_as_percent_of_the_mean_size": 30.3, "mean_absolute_difference_in_changes_between_members_as_percent_of_their_mean_size": 13.7}, "rev-vdW-DF2 against r²SCAN+rVV10": {"on_each_member's_sign": {"agree": 2, "disagree": 0}, "on_each_pair's_order": {"agree": 1, "disagree": 0}, "mean_difference": 0.06, "mean_absolute_difference_as_percent_of_the_mean_size": 12.1, "mean_absolute_difference_in_changes_between_members_as_percent_of_their_mean_size": 16.4}, "ωB97M-V against r²SCAN+rVV10": {"on_each_member's_sign": {"agree": 2, "disagree": 0}, "on_each_pair's_order": {"agree": 1, "disagree": 0}, "mean_difference": 0.055, "mean_absolute_difference_as_percent_of_the_mean_size": 11.1, "mean_absolute_difference_in_changes_between_members_as_percent_of_their_mean_size": 4.1}, "RPBE against r²SCAN+rVV10": {"on_each_member's_sign": {"agree": 2, "disagree": 0}, "on_each_pair's_order": {"agree": 0, "disagree": 0, "too_close_to_tell": 1}, "mean_difference": -0.12, "mean_absolute_difference_as_percent_of_the_mean_size": 70.7, "mean_absolute_difference_in_changes_between_members_as_percent_of_their_mean_size": 95.9}}}]}